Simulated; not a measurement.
{"material": "amorphous Si₄₁Al₃₃Ta₂₆ oxynitride with 7% N", "family": "silicate, aluminate and oxynitride glasses", "design": {"Al": 33, "Mg": 0, "Sr": 0, "La": 0, "Y": 0, "Sc": 0, "Ta": 26, "Ti": 0, "nitrogen": 7}, "nominal_atomic_percent": {"Si": 14.14, "Al": 11.38, "Ta": 8.97, "O": 60.91, "N": 4.58}, "method": "One small cell of this glass, which a learned potential quenched from the melt. r²SCAN in the DFT code relaxed the atoms without spin, in a cell whose volume the potential had set, and HSE06 was run on the result. A gap lies between a cell's highest filled and lowest empty levels at Γ, so tail and defect states count. The formation energy is from the elements' crystals and O₂ and N₂ molecules, with no correction. The quench is many orders of magnitude faster than any real melt's, and the glass has no hydrogen or pores, so a deposited film may be denser or lighter. This composition may crystallise, unmix or lose nitrogen when it is really melted.", "check_against_measurements": "None of these values has been checked against measurements.", "atoms_in_the_cell": {"Al": 10, "N": 3, "O": 50, "Si": 11, "Ta": 7}, "shows_crystalline_order": false, "formation_energy_ev_per_atom": -2.835, "r2scan_gap_ev": 3.121, "hse06_gap_ev": 4.102, "relaxation": {"converged": true, "steps": 13, "energy_change_ev": -0.303, "largest_force_left_ev_per_angstrom": 0.032}, "structure_from_the_learned_potential": {"cubic_cell_side_angstrom": 10.513, "positions_angstrom": {"Al": [[3.0, 1.003, 5.46], [1.375, 7.909, 1.444], [4.107, 7.505, 1.803], [2.488, 5.974, 5.478], [6.838, 8.162, 2.59], [8.252, 0.607, 3.393], [1.631, 4.872, 8.292], [8.808, 9.824, 6.634], [7.812, 7.578, 9.972], [2.802, 8.62, 9.289]], "N": [[2.353, 2.446, 0.303], [8.066, 9.558, 10.306], [4.14, 5.311, 4.971]], "O": [[4.067, 8.351, 8.161], [2.633, 4.646, 6.824], [7.239, 1.995, 2.961], [6.948, 2.377, 8.504], [0.833, 6.311, 7.714], [1.128, 8.776, 8.673], [7.316, 4.801, 2.148], [4.742, 1.212, 2.74], [2.369, 4.534, 2.061], [2.472, 7.731, 5.484], [4.516, 5.944, 1.029], [4.327, 2.159, 8.746], [0.436, 3.685, 8.86], [10.443, 3.657, 1.388], [6.666, 7.393, 0.919], [4.81, 9.147, 1.942], [5.192, 3.428, 1.531], [9.025, 1.75, 10.286], [1.303, 1.062, 5.119], [3.64, 0.294, 6.929], [9.36, 4.781, 3.685], [5.418, 4.288, 9.718], [5.261, 3.918, 7.067], [6.813, 7.627, 8.533], [9.546, 7.711, 9.249], [6.321, 1.303, 0.568], [2.57, 7.883, 2.826], [2.681, 4.984, 9.682], [9.21, 0.192, 5.143], [0.252, 9.091, 0.919], [2.798, 7.9, 0.369], [6.848, 5.392, 4.664], [5.712, 10.426, 8.636], [7.792, 5.727, 10.019], [1.276, 5.386, 4.409], [2.634, 0.033, 1.635], [3.214, 10.463, 9.577], [7.076, 9.644, 6.51], [7.36, 9.729, 3.004], [9.978, 0.878, 2.966], [0.803, 0.673, 10.142], [3.346, 10.032, 4.14], [5.346, 7.177, 3.296], [0.802, 9.308, 4.05], [5.572, 7.389, 5.908], [9.822, 8.381, 6.727], [3.689, 2.572, 5.391], [8.122, 7.111, 3.194], [0.428, 6.507, 1.764], [9.142, 0.12, 8.205]], "Si": [[0.151, 0.294, 4.311], [2.335, 0.792, 0.239], [5.956, 2.033, 2.002], [5.571, 3.222, 8.485], [2.263, 8.687, 4.242], [0.073, 7.68, 7.931], [4.004, 4.002, 6.025], [3.978, 10.349, 2.571], [7.96, 5.55, 3.473], [5.471, 6.282, 4.703], [4.251, 0.587, 8.375]], "Ta": [[3.45, 4.088, 0.617], [0.221, 2.655, 10.376], [9.933, 9.646, 9.873], [6.39, 5.372, 0.635], [0.548, 4.979, 2.742], [5.799, 8.545, 7.375], [7.439, 0.796, 9.658]]}}, "structure_relaxed_by_dft": {"cubic_cell_side_angstrom": 10.513, "positions_angstrom": {"Al": [[2.975, 1.001, 5.483], [1.384, 7.894, 1.47], [4.152, 7.496, 1.812], [2.499, 5.988, 5.476], [6.851, 8.167, 2.591], [8.25, 0.605, 3.361], [1.641, 4.892, 8.315], [8.782, 9.805, 6.623], [7.793, 7.639, 9.997], [2.808, 8.637, 9.303]], "N": [[2.336, 2.486, 0.277], [8.06, 9.557, 10.41], [4.125, 5.294, 4.936]], "O": [[4.046, 8.325, 8.18], [2.622, 4.666, 6.822], [7.259, 2.008, 2.927], [6.95, 2.362, 8.484], [0.838, 6.345, 7.776], [1.128, 8.818, 8.715], [7.261, 4.807, 2.106], [4.781, 1.178, 2.739], [2.367, 4.527, 2.106], [2.509, 7.749, 5.499], [4.516, 5.914, 1.074], [4.354, 2.161, 8.703], [0.469, 3.671, 8.86], [10.491, 3.669, 1.349], [6.597, 7.405, 0.906], [4.785, 9.152, 1.909], [5.143, 3.359, 1.504], [9.053, 1.698, 10.253], [1.285, 1.043, 5.115], [3.642, 0.274, 6.933], [9.324, 4.75, 3.63], [5.487, 4.304, 9.677], [5.259, 3.943, 7.055], [6.811, 7.654, 8.539], [9.516, 7.799, 9.246], [6.371, 1.307, 0.532], [2.585, 7.856, 2.841], [2.679, 4.995, 9.721], [9.2, 0.169, 5.127], [0.218, 9.034, 0.962], [2.791, 7.892, 0.381], [6.838, 5.361, 4.624], [5.738, 10.401, 8.611], [7.862, 5.812, 10.079], [1.263, 5.454, 4.405], [2.632, 0.09, 1.646], [3.243, 10.492, 9.59], [7.06, 9.59, 6.485], [7.329, 9.741, 3.008], [9.979, 0.861, 2.957], [0.815, 0.664, 10.178], [3.342, 10.028, 4.138], [5.36, 7.191, 3.309], [0.792, 9.28, 4.04], [5.592, 7.314, 5.926], [9.868, 8.411, 6.723], [3.656, 2.57, 5.414], [8.125, 7.087, 3.141], [0.41, 6.494, 1.794], [9.022, 0.076, 8.224]], "Si": [[0.132, 0.266, 4.302], [2.355, 0.832, 0.237], [5.974, 2.008, 1.976], [5.594, 3.227, 8.459], [2.266, 8.674, 4.241], [0.087, 7.735, 7.961], [4.003, 4.004, 6.021], [3.969, 10.346, 2.567], [7.932, 5.535, 3.433], [5.472, 6.254, 4.687], [4.283, 0.585, 8.368]], "Ta": [[3.442, 4.134, 0.686], [0.25, 2.653, 10.37], [9.903, 9.673, 9.947], [6.407, 5.38, 0.582], [0.512, 4.984, 2.786], [5.789, 8.512, 7.352], [7.467, 0.792, 9.587]]}}, "run_times": ["a learned potential's quench at 7 K/ps in LAMMPS, 4 melts to a run, 4 runs (400 to 403 atoms): 3,583 to 3,800 s each on 4 vCPUs (AMD EPYC, Intel Xeon).", "a learned potential's quench of 6 small cells in LAMMPS (78 atoms): 289 s on 4 vCPUs (AMD EPYC).", "r²SCAN relaxation, 6 runs (78 to 81 atoms): 31 to 60 s each on 16 vCPUs (AMD EPYC, Intel Xeon).", "r²SCAN single point, 6 runs (78 to 81 atoms): 6 to 8 s each on 16 vCPUs (AMD EPYC).", "HSE06 single point, 6 runs (78 to 81 atoms): 12 to 31 s each on 16 vCPUs (AMD EPYC, Intel Xeon)."]}